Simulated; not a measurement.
{"series": "The size of Hg on a site of Al in crystals with a gap, at the charge +1", "what_changes": "the host", "about": "These values are gathered from the members' own records, and the series may have further members that aren't given here. A pair of members is compared in the methods that have both. The methods disagree on it if two put it in opposite orders, each by more than any stated margin, and it's otherwise too close to tell if one is within that margin. Signs are counted likewise. A percentage is null where the mean size is within the margin. Agreement between methods doesn't show that they're right.", "quantities": [{"quantity": "the relaxation volume with the Fermi level tied to the conduction band's edge, in Å³", "methods_and_checks": ["Plane-wave PAW DFT, from supercells' stresses, with each method on its own lattice. Against measurements, and as a share of their mean size, HSE06 missed the volumes of 12 dopants in Si, Ge, GaAs and diamond by 20% on average, the pressure shifts of 16 levels in Si, Ge, GaAs and InP by 19%, and the traceless dipoles of 6 defects in Si and diamond by 26%, with every clear sign right. Most of those levels' shifts are largely the band's own. No other host was checked, and so no oxide or nitride."], "members": [{"member": "wurtzite AlN", "HSE06": 18.2, "DD-r²SCAN": 18.4, "r²SCAN": 18.0}, {"member": "α-Al2O3", "HSE06": 20.1, "DD-r²SCAN": 19.4, "r²SCAN": 20.3}], "agreement": {"margin": 0.7, "all methods": {"on_each_member's_sign": {"agree": 2, "disagree": 0}, "on_each_pair's_order": {"agree": 1, "disagree": 0}}, "DD-r²SCAN against HSE06": {"on_each_member's_sign": {"agree": 2, "disagree": 0}, "on_each_pair's_order": {"agree": 1, "disagree": 0}, "mean_difference": -0.25, "mean_absolute_difference_as_percent_of_the_mean_size": 2.3, "mean_absolute_difference_in_changes_between_members_as_percent_of_their_mean_size": 47.4}, "r²SCAN against HSE06": {"on_each_member's_sign": {"agree": 2, "disagree": 0}, "on_each_pair's_order": {"agree": 1, "disagree": 0}, "mean_difference": 0.0, "mean_absolute_difference_as_percent_of_the_mean_size": 1.0, "mean_absolute_difference_in_changes_between_members_as_percent_of_their_mean_size": 21.1}}}]}